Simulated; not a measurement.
{"formula": "W5Sb4", "space_group": "I4/m", "property": "orbital make-up of the electronic states", "method": {"name": "r²SCAN, with Löwdin's projections of the states", "program": "our DFT code", "known_error": "In our tests on 61 crystals, our DFT code and VASP agreed within 0.05 eV on a centre and 1 point on a share nine times in ten, but another choice of orbitals often changes a share by 10 to 60% of itself, and typically moves a centre by 0.1 eV, or by 0.3 for an early metal's d and 0.7 for a metal's p."}, "notes": ["Our DFT code projects the states on free atoms' orbitals, made orthogonal by Löwdin's method, and our own script averages over energy, so counts and shares are approximate.", "A shell's centre is the mean energy of the middle 80% of its filled states, over all its element's atoms, and its marks are the means around their 10% and 90% points. Its count includes its share of the bonds, so a formally empty shell has one too.", "Energies are from the Fermi level, and states are counted down to −17 eV. A shell may have gaps between its marks, so its centre is a mean and needn't be a level. Weight in a distant band can pull a mark far out, and the centre too.", "Densities of states are of both spins, and are converged to about 5%, except beside narrow peaks and in dips. Those at the Fermi level are averaged over about 0.1 eV, so beside a steep edge they take in its tail.", "The rest of the states lies in shells that aren't named, such as most elements' outer s, or in no orbital, as between the atoms. Most metals' empty p shells aren't projected on, so their neighbours' counts and shares take in part of that weight.", "These states are calculated without spin–orbit coupling, which would split Sb 5p and W 5d."], "caution": "The crystal's structure or ground state is in some doubt; see the notes after the results.", "values": {"filled_shells": {"W 5d": {"electrons_per_atom": 5.2, "centre_eV": -3.05, "lower_mark_eV": -6.3, "upper_mark_eV": -0.7}, "Sb 5s": {"electrons_per_atom": 1.6, "centre_eV": -10.51, "lower_mark_eV": -12.2, "upper_mark_eV": -5.1}, "Sb 5p": {"electrons_per_atom": 3.3, "centre_eV": -4.41, "lower_mark_eV": -7.2, "upper_mark_eV": -2.1}}, "states_at_the_fermi_level_per_eV_per_atom": 0.52, "mean_states_per_eV_per_atom_in_ranges_from_the_fermi_level": {"−1.5 to 0 eV": 0.44, "−0.3 to 0 eV": 0.52, "0 to 0.3 eV": 0.47, "0 to 1.5 eV": 0.74}, "shares_at_the_fermi_level_percent": {"W 5d": 82, "Sb 5p": 10, "Sb 5s": 2, "the rest": 6}, "states_at_the_fermi_level_per_eV_per_atom_of_its_element": {"W 5d": 0.77, "Sb 5s": 0.022, "Sb 5p": 0.12}}, "structure": {"cell": {"a": 10.124, "c": 3.504}, "sites": [["W", "2a", 0, 0, 0], ["W", "8h", 0.3123, 0.3898, 0], ["Sb", "8h", 0.0644, 0.292, 0]], "relaxed_in": "r²SCAN", "starting_structure": "a guess, made by putting other elements into a known structure and scaling its cell"}, "ground_state": {"method": "r²SCAN", "program": "our DFT code", "energy_above_hull_meV_per_atom": 382, "magnetic_order": "none"}, "notes_on_the_results": {"notes": ["Within 1.5 eV of the Fermi level the density of states, per eV and atom and averaged over about 0.1 eV, is highest (1.16) at the upper end of that range. Within 1.5 eV of the Fermi level it is lowest (0.33) at −0.85 eV.", "The remaining notes are on the crystal's structure and ground state.", "Started from a learned potential's guess instead, DFT relaxes the crystal into another form, with space group I4/m and 21.52 Å³ per atom, which is 45 meV per atom lower, and which the energy above the hull doesn't count."]}, "run_times": {"this_property": ["Our DFT code, r²SCAN single point with density of states (9 atoms, 11×11×11 k-mesh, 20×20×20 k-mesh for the density of states): 2.3 min on 16 vCPUs (Intel Xeon)."]}}